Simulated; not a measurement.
{"formula": "BaMn2C2", "space_group": "I4/mmm", "property": "altermagnetism and spin splitting", "method": {"name": "r²SCAN", "program": "dft", "known_error": "Its classing of a given order agreed with a second analysis for all 137 antiferromagnets in our tests, so it is as sure as the calculated order and structure."}, "notes": ["In the calculated order, spins are opposed in all of the Mn–Mn pairs at 2.61 Å and in none at 3.69 Å. The real crystal's pattern can be another.", "The remaining notes are on the crystal's structure and ground state.", "r²SCAN can give a metal moments that are too large, or that the real one lacks, and can choose the wrong order."], "values": {"is_altermagnet": false, "largest_spin_moment_within_a_sphere_μB": 2.49}, "structure": {"cell": {"a": 3.693, "c": 11.207}, "sites": [["Ba", "2a", 0, 0, 0], ["Mn", "4d", 0, 0.5, 0.25], ["C", "4e", 0, 0, 0.3189]], "relaxed_in": "r²SCAN", "starting_structure": "a guess, made by putting other elements into a structure that a learned potential had relaxed, and scaling its cell"}, "ground_state": {"method": "r²SCAN", "program": "dft", "energy_above_hull_meV_per_atom": 43, "magnetic_order": "antiferromagnetic"}, "notes_on_the_results": {"notes": ["It isn't an altermagnet, since an inversion takes one spin's atoms to the other's, which makes the two spins' bands the same at every k-point. None of the orders that were searched is one."]}}